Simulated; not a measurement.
{"formula": "BaAg2Ga5", "space_group": "Immm", "property": "Bader charges", "method": {"name": "r²SCAN, with Bader's analysis of the density", "program": "our DFT code", "known_error": "In our tests on over 100 crystals, our DFT code's and VASP's mean charges of an element differed by 0.01 e in the median, and by about 0.3 e at most, in perchlorates, where our DFT code's match a calculation with all the electrons."}, "notes": ["A Bader charge is not an oxidation state: in a salt it's usually smaller, and in an alloy it also counts how the atoms share the space.", "Our own script averages the atoms' charges, and gives any maximum of the density on a bond between two like atoms of a non-metal or metalloid to those atoms.", "Electrons between the atoms, as in an electride, count as an atom's unless the density has a maximum there."], "values": {"mean_charges_e": {"Ba": 1.26, "Ag": -0.51, "Ga": -0.05}, "mean_basin_volumes_Å3": {"Ba": 26.4, "Ag": 22.0, "Ga": 19.6}}, "structure": {"cell": {"a": 4.401, "b": 7.311, "c": 10.484}, "sites": [["Ba", "2a", 0, 0, 0], ["Ag", "4j", 0.5, 0, 0.255], ["Ga", "2d", 0.5, 0, 0.5], ["Ga", "8l", 0, 0.1827, 0.3651]], "relaxed_in": "r²SCAN", "starting_structure": "a guess, made by putting other elements into a known structure and scaling its cell"}, "ground_state": {"method": "r²SCAN", "program": "our DFT code", "energy_above_hull_meV_per_atom": 99, "magnetic_order": "none"}, "run_times": {"this_property": ["Our DFT code, r²SCAN single point with Bader charges (8 atoms, 540 k-points): 45 s on 4 vCPUs (Intel Xeon)."]}}